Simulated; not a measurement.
{"series": "Diffusion of Hf along interfaces of Ru (hcp)", "what_changes": "the liner or cap", "about": "These values are gathered from the members' own records, and the series may have further members that aren't given here. A pair of members is compared in the methods that have both. The methods disagree on it if two put it in opposite orders, each by more than any stated margin, and it's otherwise too close to tell if one is within that margin. Signs are counted likewise. A percentage is null where the mean size is within the margin. Agreement between methods doesn't show that they're right.", "quantities": [{"quantity": "activation energy in the easiest direction, in eV", "methods_and_checks": ["r²SCAN forms and saddles in the DFT code, from a learned potential's search, with the other methods as single points on those structures, scaled to their own lattices. They're at 0 K, with one defect in a small periodic cell. Each activation energy counts from the lowest state in its own cell, so an interface that binds the mover can have a higher one than the crystal and still carry more. H, B, C, N and O were made to travel only as interstitials. Guests weren't tried inside the liner or cap. This sort missed its lab check, of activation energies along wires' interfaces. Differences between liners or caps were off by 0.39 eV, or 128% of their measured size. Real liners and caps are often amorphous, and ours are crystals."], "members": [{"member": "coincidence interface of Ru(0001) with Ti-terminated TiN(111)", "r²SCAN": 4.01, "PBEsol": 4.21, "RPBE": 3.71}, {"member": "coincidence interface of Ru(0001) with β-Si3N4(0001)", "r²SCAN": 3.57, "PBEsol": 3.82, "RPBE": 3.33}], "agreement": {"margin": 0.05, "all methods": {"on_each_member's_sign": {"agree": 2, "disagree": 0}, "on_each_pair's_order": {"agree": 1, "disagree": 0}}, "PBEsol against r²SCAN": {"on_each_member's_sign": {"agree": 2, "disagree": 0}, "on_each_pair's_order": {"agree": 1, "disagree": 0}, "mean_difference": 0.225, "mean_absolute_difference_as_percent_of_the_mean_size": 5.9, "mean_absolute_difference_in_changes_between_members_as_percent_of_their_mean_size": 11.4}, "RPBE against r²SCAN": {"on_each_member's_sign": {"agree": 2, "disagree": 0}, "on_each_pair's_order": {"agree": 1, "disagree": 0}, "mean_difference": -0.27, "mean_absolute_difference_as_percent_of_the_mean_size": 7.1, "mean_absolute_difference_in_changes_between_members_as_percent_of_their_mean_size": 13.6}}}, {"quantity": "segregation energy of the lowest state, in eV (negative where it's bound)", "methods_and_checks": ["r²SCAN forms and saddles in the DFT code, from a learned potential's search, with the other methods as single points on those structures, scaled to their own lattices. They're at 0 K, with one defect in a small periodic cell. Each activation energy counts from the lowest state in its own cell, so an interface that binds the mover can have a higher one than the crystal and still carry more. H, B, C, N and O were made to travel only as interstitials. Guests weren't tried inside the liner or cap. This sort missed its lab check, of activation energies along wires' interfaces. Differences between liners or caps were off by 0.39 eV, or 128% of their measured size. Real liners and caps are often amorphous, and ours are crystals."], "members": [{"member": "coincidence interface of Ru(0001) with Ti-terminated TiN(111)", "r²SCAN": -0.3, "PBEsol": -0.29, "RPBE": -0.27}, {"member": "coincidence interface of Ru(0001) with β-Si3N4(0001)", "r²SCAN": -1.89, "PBEsol": -1.97, "RPBE": -1.74}], "agreement": {"margin": 0.05, "all methods": {"on_each_member's_sign": {"agree": 2, "disagree": 0}, "on_each_pair's_order": {"agree": 1, "disagree": 0}}, "PBEsol against r²SCAN": {"on_each_member's_sign": {"agree": 2, "disagree": 0}, "on_each_pair's_order": {"agree": 1, "disagree": 0}, "mean_difference": -0.035, "mean_absolute_difference_as_percent_of_the_mean_size": 4.1, "mean_absolute_difference_in_changes_between_members_as_percent_of_their_mean_size": 5.7}, "RPBE against r²SCAN": {"on_each_member's_sign": {"agree": 2, "disagree": 0}, "on_each_pair's_order": {"agree": 1, "disagree": 0}, "mean_difference": 0.09, "mean_absolute_difference_as_percent_of_the_mean_size": 8.2, "mean_absolute_difference_in_changes_between_members_as_percent_of_their_mean_size": 7.5}}}, {"quantity": "activation energy in the easiest direction less the perfect crystal's, in eV", "methods_and_checks": ["r²SCAN forms and saddles in the DFT code, from a learned potential's search, with the other methods as single points on those structures, scaled to their own lattices. They're at 0 K, with one defect in a small periodic cell. Each activation energy counts from the lowest state in its own cell, so an interface that binds the mover can have a higher one than the crystal and still carry more. H, B, C, N and O were made to travel only as interstitials. Guests weren't tried inside the liner or cap. This sort missed its lab check, of activation energies along wires' interfaces. Differences between liners or caps were off by 0.39 eV, or 128% of their measured size. Real liners and caps are often amorphous, and ours are crystals."], "members": [{"member": "coincidence interface of Ru(0001) with Ti-terminated TiN(111)", "r²SCAN": -0.85, "PBEsol": -0.91, "RPBE": -0.8}, {"member": "coincidence interface of Ru(0001) with β-Si3N4(0001)", "r²SCAN": -1.29, "PBEsol": -1.3, "RPBE": -1.18}], "agreement": {"margin": 0.05, "all methods": {"on_each_member's_sign": {"agree": 2, "disagree": 0}, "on_each_pair's_order": {"agree": 1, "disagree": 0}}, "PBEsol against r²SCAN": {"on_each_member's_sign": {"agree": 2, "disagree": 0}, "on_each_pair's_order": {"agree": 1, "disagree": 0}, "mean_difference": -0.035, "mean_absolute_difference_as_percent_of_the_mean_size": 3.3, "mean_absolute_difference_in_changes_between_members_as_percent_of_their_mean_size": 11.4}, "RPBE against r²SCAN": {"on_each_member's_sign": {"agree": 2, "disagree": 0}, "on_each_pair's_order": {"agree": 1, "disagree": 0}, "mean_difference": 0.08, "mean_absolute_difference_as_percent_of_the_mean_size": 7.5, "mean_absolute_difference_in_changes_between_members_as_percent_of_their_mean_size": 13.6}}}, {"quantity": "activation energy of that mover's dilute flux in the easiest direction less the perfect crystal's, in eV (with the segregation energy counted)", "methods_and_checks": ["r²SCAN forms and saddles in the DFT code, from a learned potential's search, with the other methods as single points on those structures, scaled to their own lattices. They're at 0 K, with one defect in a small periodic cell. Each activation energy counts from the lowest state in its own cell, so an interface that binds the mover can have a higher one than the crystal and still carry more. H, B, C, N and O were made to travel only as interstitials. Guests weren't tried inside the liner or cap. This sort missed its lab check, of activation energies along wires' interfaces. Differences between liners or caps were off by 0.39 eV, or 128% of their measured size. Real liners and caps are often amorphous, and ours are crystals."], "members": [{"member": "coincidence interface of Ru(0001) with Ti-terminated TiN(111)", "r²SCAN": -1.15, "PBEsol": -1.2, "RPBE": -1.06}, {"member": "coincidence interface of Ru(0001) with β-Si3N4(0001)", "r²SCAN": -3.18, "PBEsol": -3.27, "RPBE": -2.93}], "agreement": {"margin": 0.05, "all methods": {"on_each_member's_sign": {"agree": 2, "disagree": 0}, "on_each_pair's_order": {"agree": 1, "disagree": 0}}, "PBEsol against r²SCAN": {"on_each_member's_sign": {"agree": 2, "disagree": 0}, "on_each_pair's_order": {"agree": 1, "disagree": 0}, "mean_difference": -0.07, "mean_absolute_difference_as_percent_of_the_mean_size": 3.2, "mean_absolute_difference_in_changes_between_members_as_percent_of_their_mean_size": 2.0}, "RPBE against r²SCAN": {"on_each_member's_sign": {"agree": 2, "disagree": 0}, "on_each_pair's_order": {"agree": 1, "disagree": 0}, "mean_difference": 0.17, "mean_absolute_difference_as_percent_of_the_mean_size": 7.9, "mean_absolute_difference_in_changes_between_members_as_percent_of_their_mean_size": 7.9}}}]}